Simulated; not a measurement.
{"film": "amorphous In–Ga–Zn oxide (In:Ga:Zn = 3:1:1)", "defect": "one added F", "series": "Added F atoms in amorphous In–Ga–Zn oxide (In:Ga:Zn = 3:1:1), from site to site", "method": "Plane-wave PAW DFT in our DFT code, at the one k-point (¼, ¼, ¼) and at the film's own fixed lattice. r²SCAN found the structures, with the middle of a smooth cutoff at 330 eV in the searches and then at 540 eV. HSE06, DD-PBE0 and HISS are single points at those structures, at 510 eV. DD-PBE0 has 1/ε∞ = 0.26 of exact exchange, by the film's calculated ε∞, and HISS is a double range-separated hybrid. An even number of electrons was relaxed without spin, and then tested for a lower magnetic state in r²SCAN, but not in the hybrids. \"HSE06, relaxed\" is no single point, but has each structure converged again in HSE06. At each charge DFT relaxed starting structures about the site. Where a first round of those gave a form of the wanted sort, with an even number of electrons, a learned potential proposed more. The lowest form of that sort was taken, which needn't be the lowest in the cell. Where hops were searched, it then settled, step by step, into any lower minimum that it reaches with its charge kept, either over less than 0.2 eV or, if that minimum is no hop away, by a way no higher than its lowest hop. The film wasn't annealed about it. Only the ion F⁻ was searched, between the film's atoms or in the place of an O that it pushes out. The first starts lay within about 3.5 Å of the chosen O, and were followed wherever they relaxed to. A hop moves the defect by over 1.5 Å, or changes which anions are bonded to each other. It keeps its charge all the way, and in r²SCAN has a barrier back of at least 0.15 eV. Ways on which the charge leaves for a band weren't aimed at, and don't count. A move of under 2.5 Å counts only if the ion both loses a metal and gains one. Changing places with an O was hardly searched. A hop may only cross the void that it's in, and leaving that can take several times as much, so the lowest doesn't show how mobile it is. A hop's barrier is r²SCAN's highest saddle over the start, with no zero-point energy or correction for images. Where it has several, those within 0.1 eV of that one were tested too, and some lower ones, as where its prefactor is large. Its rate adds the waiting time over any of them that lengthens the wait by a quarter or more in some method. An untested one may still be the slowest. A rate is along that one way, and counts no time in any minimum but the start. A hop's end may fall further. A single hop may be undone, so these aren't the activation energies of diffusion. Climbing-image nudged elastic bands (NEBs) ran towards the likeliest neighbouring minima. A saddle was sought at each hump, and any that converged was relaxed down both sides, until saddles, or NEBs with no hump, joined the two ends, or a few rounds had run. The lowest hops found are given, with each sort of end in turn. Rates are from harmonic transition-state theory with quantum modes and no thermal expansion, times Skodje and Truhlar's tunnelling factor for a parabolic barrier. A prefactor is one saddle's rate divided by exp(−barrier/kT), so it includes the zero-point energy, which the barrier leaves out. Every method's rate has r²SCAN's prefactor, in which any other mode within 15 cm⁻¹ of zero counts as 15. The modes are the whole cell's, at the lower cutoff. Structures and charges are r²SCAN's. A way that was still unjoined after a few rounds of NEBs was dropped, unless those put it under every joined hop, in which case more were run. In, Ga and Zn count as bonded to O, F or N within 2.65, 2.35 and 2.5 Å, and to Cl within 0.35 more. Two anions are bonded within 2.1 Å, or 2.3 with Cl. A metal's count of O leaves out an added O₂. Its bond to O is broken or made if it passes that length by 0.15 Å on both sides.", "film's_making": "The film is modelled by 8 cubic, periodic and stoichiometric cells of 168 atoms, with no surface and no hydrogen of their own. A learned potential cooled each from a melt, at 10 K/ps from 1,900 to 700 K, at no pressure. r²SCAN relaxed the cells to zero pressure, though a cube keeps a shear stress of about 1 GPa, and aged them: it put a vacancy (neutral, and +2) or a proton at each O, or a hydride beside each metal atom, relaxed, undid that and relaxed again, and kept any form that was over 0.04 eV lower with no O–O or metal–metal bond. A wider search can still find lower ones. A sputtered or ALD film isn't made so, and its structure may differ.", "known_errors": "At 14 sites of seven such defects in two compositions, r²SCAN's search was repeated with about twice the starts and paths. Two, of F and Cl in an O's place, found lower starts and hadn't ended. Of the others' 14 lowest barriers, eight stayed within 0.05 eV, and six fell, by 3 to 23%, so a lower hop is often missed. Converged again in cells four times as large, in r²SCAN at the lower cutoff, 13 barriers moved by 0.06 eV (root mean square; 4% of their mean), and one of them by about 20%. Another, which moves 26 atoms, didn't converge there. At the same structures, 94 r²SCAN barriers, none of them O₂'s, differed in VASP by 0.05 eV (root mean square; 4% of their mean), and the oxide ion's by 9%. Against the RPA at the same structures, 131 barriers of F, Cl, N₂ and the oxide ion differed by 8% in r²SCAN, 4% in HSE06, 5% in DD-PBE0 and 14% in HISS (root mean squares, over their mean of 1.3 eV). These defects' prefactors weren't tested, and nor was the harmonic approximation.", "lab_check": "We know of no measured barrier or rate that is surely this defect's, so these values are unchecked.", "cell": {"atoms": "In42 Ga14 Zn14 O98", "side_Å": 12.91, "film's_density_g/cm³": 6.27}, "site": "cell 2, site 106, an O that was chosen at random, apart from its cell's others", "charges": [{"charge": "−1", "start": {"it_is": "a fluoride ion", "its_anions": [{"atom": "F", "its_metals_(and_how_many_O_each_has)": "In at 2.15 Å (5 O), In at 2.27 Å (5 O)", "Bader_charge_e": -0.79}]}, "search": "21 relaxations at neighbouring places, 27 NEBs and 9 saddles, some of which may be the same", "hops": [{"hop": "F moves to another place", "its_move_Å": 2.02, "its_metals": {"kept": "In", "lost": "In", "gained": "In"}, "saddles_on_the_way": 1, "film's_change": {"furthest_move": "F by 2.02 Å", "move_over_0.5_Å": "1 F"}, "saddle": {"its_unstable_mode_moves_most": "F", "its_anions": [{"atom": "F", "its_metals_(and_how_many_O_each_has)": "In at 2.14 Å (5 O)", "Bader_charge_e": -0.81}], "atoms_within_3.5_Å_of_the_moving_F_xyz": "F 0.00 0.00 0.00; In -1.09 0.96 1.57; O -2.66 -0.39 0.67; O -0.07 2.67 0.77; O -0.53 -2.59 -1.55; O -0.10 -0.24 3.14; In -1.02 1.39 -2.65; In 1.44 -2.72 -0.86; In -2.08 -2.54 0.01; O -0.97 -2.63 1.79; In 2.03 -0.29 2.77; O 2.97 -1.79 0.16", "imaginary_wavenumber_cm⁻¹": 98}, "end": {"it_is": "a fluoride ion", "its_anions": [{"atom": "F", "its_metals_(and_how_many_O_each_has)": "In at 2.13 Å (5 O), In at 2.54 Å (5 O)", "Bader_charge_e": -0.8}]}, "end_over_the_start_eV": {"r²SCAN": 0.15, "HSE06": 0.14, "DD-PBE0": 0.14, "HISS": 0.14, "HSE06, relaxed": 0.13}, "barrier_eV": {"r²SCAN": 0.51, "HSE06": 0.5, "DD-PBE0": 0.51, "HISS": 0.55, "HSE06, relaxed": 0.49}, "barrier's_range_across_methods": {"eV": 0.05, "percent_of_their_mean": 10}, "zero-point_change_eV": -0.01, "rates": {"100 °C": {"prefactor_THz": 7.4, "log10_of_the_rate_per_second": {"r²SCAN": 6.0, "HSE06": 6.1, "DD-PBE0": 6.0, "HISS": 5.5, "HSE06, relaxed": 6.2}, "range_in_decades": 0.7}, "250 °C": {"prefactor_THz": 7.3, "log10_of_the_rate_per_second": {"r²SCAN": 8.0, "HSE06": 8.0, "DD-PBE0": 8.0, "HISS": 7.6, "HSE06, relaxed": 8.1}, "range_in_decades": 0.5}, "400 °C": {"prefactor_THz": 7.2, "log10_of_the_rate_per_second": {"r²SCAN": 9.1, "HSE06": 9.1, "DD-PBE0": 9.0, "HISS": 8.8, "HSE06, relaxed": 9.2}, "range_in_decades": 0.4}}}, {"hop": "F moves to another place", "its_move_Å": 3.86, "its_metals": {"kept": "In", "lost": "In", "gained": "Zn"}, "saddles_on_the_way": 3, "film's_change": {"furthest_move": "F by 3.86 Å", "move_over_0.5_Å": "1 F and 3 O", "bonds_broken": "1 In–O and 1 Ga–O", "bonds_made": "1 In–O, 2 Ga–O and 1 Zn–O"}, "saddle": {"its_unstable_mode_moves_most": "F", "its_anions": [{"atom": "F", "its_metals_(and_how_many_O_each_has)": "In at 2.00 Å (4 O), Zn at 2.03 Å (4 O)", "Bader_charge_e": -0.77}], "atoms_within_3.5_Å_of_the_moving_F_xyz": "F 0.00 0.00 0.00; In -1.48 -0.81 1.07; Zn 1.45 1.37 -0.36; O 1.91 -0.48 -1.37; O -1.67 1.36 1.50; O -0.32 -2.19 -1.76; O 0.34 2.87 0.24; Ga 0.82 -1.12 -2.69; Zn 2.65 -1.70 -0.12; O -1.01 -2.93 0.87; O -0.93 -1.33 3.01; In -1.70 2.96 -0.27; O 1.66 -2.89 1.03", "imaginary_wavenumber_cm⁻¹": 107}, "end": {"it_is": "a fluoride ion", "its_anions": [{"atom": "F", "its_metals_(and_how_many_O_each_has)": "Zn at 2.11 Å (4 O), In at 2.15 Å (4 O)", "Bader_charge_e": -0.79}]}, "end_over_the_start_eV": {"r²SCAN": 1.59, "HSE06": 1.54, "DD-PBE0": 1.54, "HISS": 1.59, "HSE06, relaxed": 1.52}, "barrier_eV": {"r²SCAN": 2.03, "HSE06": 1.84, "DD-PBE0": 1.83, "HISS": 1.72, "HSE06, relaxed": 1.84}, "barrier's_range_across_methods": {"eV": 0.31, "percent_of_their_mean": 17}, "zero-point_change_eV": 0.07, "rates": {"100 °C": {"prefactor_THz": 0.49, "log10_of_the_rate_per_second": {"r²SCAN": -15.7, "HSE06": -13.2, "DD-PBE0": -13.0, "HISS": -11.6, "HSE06, relaxed": -13.1}, "range_in_decades": 4.2}, "250 °C": {"prefactor_THz": 0.69, "log10_of_the_rate_per_second": {"r²SCAN": -7.7, "HSE06": -5.9, "DD-PBE0": -5.8, "HISS": -4.8, "HSE06, relaxed": -5.8}, "range_in_decades": 3.0}, "400 °C": {"prefactor_THz": 0.8, "log10_of_the_rate_per_second": {"r²SCAN": -3.3, "HSE06": -1.9, "DD-PBE0": -1.8, "HISS": -1.0, "HSE06, relaxed": -1.8}, "range_in_decades": 2.3}}}], "barriers_of_the_other_hops_that_were_found,_in_r²SCAN_at_the_lower_cutoff_eV": [2.32]}], "note_on_the_runs": "A run of rough relaxations has up to four, with the time of all and the steps of the longest.", "run_times": ["rough r²SCAN relaxations of a search, in our DFT code, 6 runs (169 atoms): 134 to 709 s each on 4 vCPUs (AMD EPYC).", "rough r²SCAN bands, with their saddles and descents, in our DFT code, 27 runs (169 atoms): 215 to 3,285 s each on 4 vCPUs (AMD EPYC, AMD EPYC 9755, Intel Xeon).", "r²SCAN saddle search and single point, in our DFT code, 2 runs (169 atoms): 313 to 563 s each on 8 vCPUs (AMD EPYC 9755, Intel Xeon).", "single points in HSE06, DD-PBE0, HISS, with the search for lower states, in our DFT code, 4 runs (169 atoms): 40 to 76 s each on one H100.", "HSE06 saddle search and single point, in our DFT code, 2 runs (169 atoms): 29 to 34 s each on one H100.", "r²SCAN relaxation and single point, in our DFT code, 2 runs (169 atoms): 508 to 780 s each on 8 vCPUs (Intel Xeon).", "HSE06 relaxation and single point, in our DFT code, 2 runs (169 atoms): 23 to 28 s each on one H100.", "the whole cell's rough r²SCAN force constants, by finite differences, in our DFT code, 3 runs (169 atoms): 199 to 236 s each on one H100."]}